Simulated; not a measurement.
{"series": "Clusters of 3 atoms on α-cristobalite SiO₂(101) with 2.4 OSiMe₃ and 2.4 OH per nm²", "what_changes": "the metal", "about": "These values are gathered from the members' own records, and the series may have further members that aren't given here. A pair of members is compared in the methods that have both. The methods disagree on it if two put it in opposite orders, each by more than any stated margin, and it's otherwise too close to tell if one is within that margin. Signs are counted likewise. A percentage is null where the mean size is within the margin. Agreement between methods doesn't show that they're right.", "quantities": [{"quantity": "heaped less flat, for the whole cluster (positive if flat is lower), in eV", "methods_and_checks": ["Slab DFT in our DFT code, on the lowest flat and heaped clusters that a search with learned potentials and DFT found. Each semilocal method relaxed those, and any hybrid's or VASP's values are single points. A positive binding is a gain. One that breaks or much stretches a bond of the slab counts as reacted, and is used only where no other was found, or where most clusters react. A cluster is heaped if an atom sits on top of others, or stands over 1.2 Å above one and clearly further from the slab, so an upright one counts. Any other is called flat, and can be tilted, puckered or even three-dimensional. Either may be a saddle. This method missed our own marks against measurements. In r²SCAN+rVV10, dimers' binding on metals had a median error of 47% (0.09 eV; always guessing the measured median gives 34%), too strong in 6 of 14, with the right sign in 10 of 11 changes over 0.1 eV. Lone atoms' binding, nearly all on metals, had a median error of 26% (0.53 eV; always guessing the measured median gives 15%), too strong in 21 of 26, with the right sign in 48 of 62 changes over 0.1 eV. Whether the flat cluster of six is the lower gave the observed wetting in 50 of 59 pairs, and wrongly said 'wets' in 9 and 'does not wet' in 0, while guessing that metals alone are wetted gets 50. No nitride, silica or passivated face was among these. The search can miss a form's lowest cluster, and the slab, its mesh or a sheet's cell can be too small. A search of twice the effort from another seed, on 25 random pairs whose surface mostly stays intact, ended over 0.1 eV lower for 8 of 129 structures and as much higher for 1 (by at most 1.2 eV, or 11% of that one's binding against free atoms). It found 6 forms that the first hadn't, and missed 3. With a denser mesh (and a metal one layer thicker) or a wider sheet, the binding per atom of 12 clusters of four against free atoms moved by at most 0.09 eV (2%). Heaped less flat moved by at most 0.11 eV (10% of its mean size), but for one case whose new search missed the lowest heap, by 2.0 eV."], "members": [{"member": "Ag", "note": "Its flat form's atoms differ in height by 1.2 Å, so that form isn't a level layer. Its own record lists doubts.", "r²SCAN+rVV10": -0.14, "PBEsol": -0.14, "rev-vdW-DF2": -0.22}, {"member": "Al", "note": "Its flat form's atoms differ in height by 1.6 Å, so that form isn't a level layer. Its heaped form reaches 2.5 Å deeper than the flat one, into the surface or a hollow of it, and so isn't a mound on top. A reacted structure lies 2.3 eV lower in r²SCAN+rVV10. Its own record lists doubts.", "r²SCAN+rVV10": -0.36, "PBEsol": -0.18, "rev-vdW-DF2": -0.28}, {"member": "Co", "note": "Its flat form's atoms differ in height by 1.0 Å, so that form isn't a level layer. A reacted structure lies 2.2 eV lower in r²SCAN+rVV10. Its own record lists doubts.", "r²SCAN+rVV10": 0.01, "PBEsol": -0.04, "rev-vdW-DF2": 0.13}, {"member": "Cu", "note": "Its flat form's atoms differ in height by 0.9 Å, so that form isn't a level layer. A reacted structure lies 0.9 eV lower in r²SCAN+rVV10. Its own record lists doubts.", "r²SCAN+rVV10": -0.29, "PBEsol": -0.18, "rev-vdW-DF2": -0.26}, {"member": "Fe", "note": "A reacted structure lies 2.4 eV lower in r²SCAN+rVV10. Its own record lists doubts.", "r²SCAN+rVV10": -0.24, "PBEsol": 0.41, "rev-vdW-DF2": 0.15}, {"member": "In", "note": "Its flat form's atoms differ in height by 2.1 Å, so that form isn't a level layer. Its heaped form reaches 1.6 Å deeper than the flat one, into the surface or a hollow of it, and so isn't a mound on top. Its own record lists doubts.", "r²SCAN+rVV10": -0.33, "PBEsol": -0.07, "rev-vdW-DF2": -0.26}, {"member": "Ir", "note": "Its flat form's atoms differ in height by 1.0 Å, so that form isn't a level layer. A reacted structure lies 1.7 eV lower in r²SCAN+rVV10. In PBEsol a structure is from another search. Its own record lists doubts.", "r²SCAN+rVV10": 0.34, "PBEsol": 0.71, "rev-vdW-DF2": 0.27}, {"member": "Mg", "note": "Its flat form's atoms differ in height by 0.9 Å, so that form isn't a level layer. Its heaped form reaches 3.8 Å deeper than the flat one, into the surface or a hollow of it, and so isn't a mound on top. Its own record lists doubts.", "r²SCAN+rVV10": -0.33, "PBEsol": -0.21, "rev-vdW-DF2": -0.19}, {"member": "Mn", "note": "Its flat form's atoms differ in height by 1.0 Å, so that form isn't a level layer. Its heaped form reaches 3.3 Å deeper than the flat one, into the surface or a hollow of it, and so isn't a mound on top. A reacted structure lies 3.8 eV lower in r²SCAN+rVV10. Its own record lists doubts.", "r²SCAN+rVV10": -0.51, "PBEsol": -0.84, "rev-vdW-DF2": -0.62}, {"member": "Ni", "note": "Its own record lists doubts.", "r²SCAN+rVV10": 0.25, "PBEsol": 0.13, "rev-vdW-DF2": 0.13}, {"member": "Pd", "note": "Its flat form's atoms differ in height by 1.2 Å, so that form isn't a level layer. A reacted structure lies 0.6 eV lower in r²SCAN+rVV10. Its own record lists doubts.", "r²SCAN+rVV10": 0.32, "PBEsol": 0.24, "rev-vdW-DF2": 0.3}, {"member": "Re", "note": "A reacted structure lies 3.2 eV lower in r²SCAN+rVV10. Its own record lists doubts.", "r²SCAN+rVV10": 0.04}, {"member": "Rh", "note": "Its flat form's atoms differ in height by 1.0 Å, so that form isn't a level layer. A reacted structure lies 1.9 eV lower in r²SCAN+rVV10. Its own record lists doubts.", "r²SCAN+rVV10": 0.15, "rev-vdW-DF2": 0.1}, {"member": "Ru", "note": "Its flat form's atoms differ in height by 1.2 Å, so that form isn't a level layer. Its own record lists doubts.", "r²SCAN+rVV10": -0.02, "PBEsol": 0.03, "rev-vdW-DF2": -0.01}, {"member": "Sb", "note": "Its flat form's atoms differ in height by 1.6 Å, so that form isn't a level layer. Its heaped form reaches 2.2 Å deeper than the flat one, into the surface or a hollow of it, and so isn't a mound on top. Its own record lists doubts.", "r²SCAN+rVV10": -0.11, "PBEsol": 0.02, "rev-vdW-DF2": -0.08}, {"member": "Sn", "note": "Its flat form's atoms differ in height by 1.6 Å, so that form isn't a level layer. Its heaped form reaches 2.5 Å deeper than the flat one, into the surface or a hollow of it, and so isn't a mound on top. Its own record lists doubts.", "r²SCAN+rVV10": -0.07, "rev-vdW-DF2": -0.11}, {"member": "Ta", "note": "Its flat form's atoms differ in height by 1.6 Å, so that form isn't a level layer. A reacted structure lies 4.6 eV lower in r²SCAN+rVV10. Its own record lists doubts.", "r²SCAN+rVV10": -0.31, "rev-vdW-DF2": -0.27}, {"member": "W", "note": "Its flat form's atoms differ in height by 1.4 Å, so that form isn't a level layer. A reacted structure lies 3.8 eV lower in r²SCAN+rVV10. Its own record lists doubts.", "r²SCAN+rVV10": -0.07, "rev-vdW-DF2": -0.05}, {"member": "Zn", "note": "Its flat form's atoms differ in height by 1.4 Å, so that form isn't a level layer. Its own record lists doubts.", "r²SCAN+rVV10": -0.08, "PBEsol": -0.18, "rev-vdW-DF2": -0.04}], "agreement": {"margin": 0.05, "all methods": {"on_each_member's_sign": {"agree": 12, "disagree": 1, "too_close_to_tell": 5}, "on_each_pair's_order": {"agree": 104, "disagree": 14, "too_close_to_tell": 35}}, "rev-vdW-DF2 against r²SCAN+rVV10": {"on_each_member's_sign": {"agree": 13, "disagree": 1, "too_close_to_tell": 4}, "on_each_pair's_order": {"agree": 114, "disagree": 6, "too_close_to_tell": 33}, "mean_difference": 0.0267, "mean_absolute_difference_as_percent_of_the_mean_size": 37.2, "mean_absolute_difference_in_changes_between_members_as_percent_of_their_mean_size": 43.1}, "PBEsol against r²SCAN+rVV10": {"on_each_member's_sign": {"agree": 10, "disagree": 1, "too_close_to_tell": 3}, "on_each_pair's_order": {"agree": 62, "disagree": 10, "too_close_to_tell": 19}, "mean_difference": 0.085, "mean_absolute_difference_as_percent_of_the_mean_size": 76.6, "mean_absolute_difference_in_changes_between_members_as_percent_of_their_mean_size": 87.6}}}, {"quantity": "binding per atom, against lone adatoms, in eV", "methods_and_checks": ["Slab DFT in our DFT code, on the lowest flat and heaped clusters that a search with learned potentials and DFT found. Each semilocal method relaxed those, and any hybrid's or VASP's values are single points. A positive binding is a gain. One that breaks or much stretches a bond of the slab counts as reacted, and is used only where no other was found, or where most clusters react. A cluster is heaped if an atom sits on top of others, or stands over 1.2 Å above one and clearly further from the slab, so an upright one counts. Any other is called flat, and can be tilted, puckered or even three-dimensional. Either may be a saddle. This method missed our own marks against measurements. In r²SCAN+rVV10, dimers' binding on metals had a median error of 47% (0.09 eV; always guessing the measured median gives 34%), too strong in 6 of 14, with the right sign in 10 of 11 changes over 0.1 eV. Lone atoms' binding, nearly all on metals, had a median error of 26% (0.53 eV; always guessing the measured median gives 15%), too strong in 21 of 26, with the right sign in 48 of 62 changes over 0.1 eV. Whether the flat cluster of six is the lower gave the observed wetting in 50 of 59 pairs, and wrongly said 'wets' in 9 and 'does not wet' in 0, while guessing that metals alone are wetted gets 50. No nitride, silica or passivated face was among these. The search can miss a form's lowest cluster, and the slab, its mesh or a sheet's cell can be too small. A search of twice the effort from another seed, on 25 random pairs whose surface mostly stays intact, ended over 0.1 eV lower for 8 of 129 structures and as much higher for 1 (by at most 1.2 eV, or 11% of that one's binding against free atoms). It found 6 forms that the first hadn't, and missed 3. With a denser mesh (and a metal one layer thicker) or a wider sheet, the binding per atom of 12 clusters of four against free atoms moved by at most 0.09 eV (2%). Heaped less flat moved by at most 0.11 eV (10% of its mean size), but for one case whose new search missed the lowest heap, by 2.0 eV."], "members": [{"member": "Ag", "note": "Its flat form's atoms differ in height by 1.2 Å, so that form isn't a level layer. Its own record lists doubts.", "r²SCAN+rVV10": 0.96, "PBEsol": 1.07, "rev-vdW-DF2": 0.88}, {"member": "Al", "note": "In r²SCAN+rVV10 the lone adatom has sunk into the surface, while 2 of the 3 atoms of the cluster that the energies use lie over 1.5 Å higher. So its bindings against lone adatoms include the cost of bringing those up, and don't say how atoms bind when they meet on top of the surface. Its flat form's atoms differ in height by 1.6 Å, so that form isn't a level layer. Its heaped form reaches 2.5 Å deeper than the flat one, into the surface or a hollow of it, and so isn't a mound on top. A reacted structure lies 2.3 eV lower in r²SCAN+rVV10. Its own record lists doubts.", "r²SCAN+rVV10": 0.8, "PBEsol": 0.85, "rev-vdW-DF2": 0.68}, {"member": "Au", "note": "Its flat form's atoms differ in height by 0.8 Å, so that form isn't a level layer. In PBEsol a structure is from another search. Its own record lists doubts.", "r²SCAN+rVV10": 1.24, "PBEsol": 1.4, "rev-vdW-DF2": 1.18}, {"member": "Co", "note": "Its flat form's atoms differ in height by 1.0 Å, so that form isn't a level layer. A reacted structure lies 2.2 eV lower in r²SCAN+rVV10. Its own record lists doubts.", "r²SCAN+rVV10": 1.23, "PBEsol": 2.14, "rev-vdW-DF2": 1.73}, {"member": "Cu", "note": "Its flat form's atoms differ in height by 0.9 Å, so that form isn't a level layer. A reacted structure lies 0.9 eV lower in r²SCAN+rVV10. Its own record lists doubts.", "r²SCAN+rVV10": 1.23, "PBEsol": 1.32, "rev-vdW-DF2": 1.16}, {"member": "Fe", "note": "A reacted structure lies 2.4 eV lower in r²SCAN+rVV10. Its own record lists doubts.", "r²SCAN+rVV10": 1.15, "PBEsol": 1.88, "rev-vdW-DF2": 1.52}, {"member": "In", "note": "Its flat form's atoms differ in height by 2.1 Å, so that form isn't a level layer. Its heaped form reaches 1.6 Å deeper than the flat one, into the surface or a hollow of it, and so isn't a mound on top. Its own record lists doubts.", "r²SCAN+rVV10": 0.6, "PBEsol": 0.67, "rev-vdW-DF2": 0.6}, {"member": "Ir", "note": "Its flat form's atoms differ in height by 1.0 Å, so that form isn't a level layer. A reacted structure lies 1.7 eV lower in r²SCAN+rVV10. In PBEsol a structure is from another search. Its own record lists doubts.", "r²SCAN+rVV10": 1.84, "PBEsol": 1.79, "rev-vdW-DF2": 1.87}, {"member": "Mg", "note": "In r²SCAN+rVV10 the lone adatom has sunk into the surface, while 2 of the 3 atoms of the cluster that the energies use lie over 1.5 Å higher. So its bindings against lone adatoms include the cost of bringing those up, and don't say how atoms bind when they meet on top of the surface. Its flat form's atoms differ in height by 0.9 Å, so that form isn't a level layer. Its heaped form reaches 3.8 Å deeper than the flat one, into the surface or a hollow of it, and so isn't a mound on top. Its own record lists doubts.", "r²SCAN+rVV10": 0.25, "PBEsol": 0.25, "rev-vdW-DF2": 0.12}, {"member": "Mn", "note": "In r²SCAN+rVV10 the lone adatom has sunk into the surface, while 2 of the 3 atoms of the cluster that the energies use lie over 1.5 Å higher. So its bindings against lone adatoms include the cost of bringing those up, and don't say how atoms bind when they meet on top of the surface. Its flat form's atoms differ in height by 1.0 Å, so that form isn't a level layer. Its heaped form reaches 3.3 Å deeper than the flat one, into the surface or a hollow of it, and so isn't a mound on top. A reacted structure lies 3.8 eV lower in r²SCAN+rVV10. Its own record lists doubts.", "r²SCAN+rVV10": 0.61, "PBEsol": 0.9, "rev-vdW-DF2": 0.68}, {"member": "Mo", "note": "A reacted structure lies 2.5 eV lower in r²SCAN+rVV10. Its own record lists doubts.", "r²SCAN+rVV10": 1.51, "PBEsol": 2.71, "rev-vdW-DF2": 2.4}, {"member": "Nb", "note": "A reacted structure lies 3.2 eV lower in r²SCAN+rVV10. Its own record lists doubts.", "r²SCAN+rVV10": 2.07, "PBEsol": 3.09, "rev-vdW-DF2": 2.74}, {"member": "Ni", "note": "Its own record lists doubts.", "r²SCAN+rVV10": 0.81, "PBEsol": 0.49, "rev-vdW-DF2": 0.68}, {"member": "Pd", "note": "Its flat form's atoms differ in height by 1.2 Å, so that form isn't a level layer. A reacted structure lies 0.6 eV lower in r²SCAN+rVV10. Its own record lists doubts.", "r²SCAN+rVV10": 0.3, "PBEsol": 0.18, "rev-vdW-DF2": 0.32}, {"member": "Re", "note": "A reacted structure lies 3.2 eV lower in r²SCAN+rVV10. Its own record lists doubts.", "r²SCAN+rVV10": 2.5}, {"member": "Rh", "note": "Its flat form's atoms differ in height by 1.0 Å, so that form isn't a level layer. A reacted structure lies 1.9 eV lower in r²SCAN+rVV10. Its own record lists doubts.", "r²SCAN+rVV10": 0.86, "PBEsol": 0.73, "rev-vdW-DF2": 0.98}, {"member": "Ru", "note": "Its flat form's atoms differ in height by 1.2 Å, so that form isn't a level layer. Its own record lists doubts.", "r²SCAN+rVV10": 1.89, "PBEsol": 1.8, "rev-vdW-DF2": 2.08}, {"member": "Sb", "note": "In r²SCAN+rVV10 the lone adatom has sunk into the surface, while 2 of the 3 atoms of the cluster that the energies use lie over 1.5 Å higher. So its bindings against lone adatoms include the cost of bringing those up, and don't say how atoms bind when they meet on top of the surface. Its flat form's atoms differ in height by 1.6 Å, so that form isn't a level layer. Its heaped form reaches 2.2 Å deeper than the flat one, into the surface or a hollow of it, and so isn't a mound on top. Its own record lists doubts.", "r²SCAN+rVV10": 1.65, "PBEsol": 2.06, "rev-vdW-DF2": 1.79}, {"member": "Sn", "note": "In r²SCAN+rVV10 the lone adatom has sunk into the surface, while 2 of the 3 atoms of the cluster that the energies use lie over 1.5 Å higher. So its bindings against lone adatoms include the cost of bringing those up, and don't say how atoms bind when they meet on top of the surface. Its flat form's atoms differ in height by 1.6 Å, so that form isn't a level layer. Its heaped form reaches 2.5 Å deeper than the flat one, into the surface or a hollow of it, and so isn't a mound on top. Its own record lists doubts.", "r²SCAN+rVV10": 1.31, "PBEsol": 1.55, "rev-vdW-DF2": 1.41}, {"member": "Ta", "note": "Its flat form's atoms differ in height by 1.6 Å, so that form isn't a level layer. A reacted structure lies 4.6 eV lower in r²SCAN+rVV10. Its own record lists doubts.", "r²SCAN+rVV10": 3.12, "rev-vdW-DF2": 3.41}, {"member": "W", "note": "Its flat form's atoms differ in height by 1.4 Å, so that form isn't a level layer. A reacted structure lies 3.8 eV lower in r²SCAN+rVV10. Its own record lists doubts.", "r²SCAN+rVV10": 2.81, "rev-vdW-DF2": 3.55}, {"member": "Zn", "note": "In r²SCAN+rVV10 the lone adatom has sunk into the surface, while 2 of the 3 atoms of the cluster that the energies use lie over 1.5 Å higher. So its bindings against lone adatoms include the cost of bringing those up, and don't say how atoms bind when they meet on top of the surface. Its flat form's atoms differ in height by 1.4 Å, so that form isn't a level layer. Its own record lists doubts.", "r²SCAN+rVV10": 0.1, "PBEsol": 0.19, "rev-vdW-DF2": 0.02}], "agreement": {"margin": 0.04, "all methods": {"on_each_member's_sign": {"agree": 20, "disagree": 0, "too_close_to_tell": 1}, "on_each_pair's_order": {"agree": 181, "disagree": 22, "too_close_to_tell": 7}}, "rev-vdW-DF2 against r²SCAN+rVV10": {"on_each_member's_sign": {"agree": 20, "disagree": 0, "too_close_to_tell": 1}, "on_each_pair's_order": {"agree": 194, "disagree": 9, "too_close_to_tell": 7}, "mean_difference": 0.165, "mean_absolute_difference_as_percent_of_the_mean_size": 18.2, "mean_absolute_difference_in_changes_between_members_as_percent_of_their_mean_size": 37.3}, "PBEsol against r²SCAN+rVV10": {"on_each_member's_sign": {"agree": 19, "disagree": 0}, "on_each_pair's_order": {"agree": 144, "disagree": 20, "too_close_to_tell": 7}, "mean_difference": 0.245, "mean_absolute_difference_as_percent_of_the_mean_size": 29.8, "mean_absolute_difference_in_changes_between_members_as_percent_of_their_mean_size": 69.1}}}, {"quantity": "energy per atom over the bulk metal, in eV", "methods_and_checks": ["Slab DFT in our DFT code, on the lowest flat and heaped clusters that a search with learned potentials and DFT found. Each semilocal method relaxed those, and any hybrid's or VASP's values are single points. A positive binding is a gain. One that breaks or much stretches a bond of the slab counts as reacted, and is used only where no other was found, or where most clusters react. A cluster is heaped if an atom sits on top of others, or stands over 1.2 Å above one and clearly further from the slab, so an upright one counts. Any other is called flat, and can be tilted, puckered or even three-dimensional. Either may be a saddle. This method missed our own marks against measurements. In r²SCAN+rVV10, dimers' binding on metals had a median error of 47% (0.09 eV; always guessing the measured median gives 34%), too strong in 6 of 14, with the right sign in 10 of 11 changes over 0.1 eV. Lone atoms' binding, nearly all on metals, had a median error of 26% (0.53 eV; always guessing the measured median gives 15%), too strong in 21 of 26, with the right sign in 48 of 62 changes over 0.1 eV. Whether the flat cluster of six is the lower gave the observed wetting in 50 of 59 pairs, and wrongly said 'wets' in 9 and 'does not wet' in 0, while guessing that metals alone are wetted gets 50. No nitride, silica or passivated face was among these. The search can miss a form's lowest cluster, and the slab, its mesh or a sheet's cell can be too small. A search of twice the effort from another seed, on 25 random pairs whose surface mostly stays intact, ended over 0.1 eV lower for 8 of 129 structures and as much higher for 1 (by at most 1.2 eV, or 11% of that one's binding against free atoms). It found 6 forms that the first hadn't, and missed 3. With a denser mesh (and a metal one layer thicker) or a wider sheet, the binding per atom of 12 clusters of four against free atoms moved by at most 0.09 eV (2%). Heaped less flat moved by at most 0.11 eV (10% of its mean size), but for one case whose new search missed the lowest heap, by 2.0 eV."], "members": [{"member": "Ag", "note": "Its flat form's atoms differ in height by 1.2 Å, so that form isn't a level layer. Its own record lists doubts.", "r²SCAN+rVV10": 1.75, "PBEsol": 1.8, "rev-vdW-DF2": 1.58}, {"member": "Al", "note": "Its flat form's atoms differ in height by 1.6 Å, so that form isn't a level layer. Its heaped form reaches 2.5 Å deeper than the flat one, into the surface or a hollow of it, and so isn't a mound on top. A reacted structure lies 2.3 eV lower in r²SCAN+rVV10. Its own record lists doubts.", "r²SCAN+rVV10": 2.12, "PBEsol": 2.2, "rev-vdW-DF2": 1.88}, {"member": "Au", "note": "Its flat form's atoms differ in height by 0.8 Å, so that form isn't a level layer. In PBEsol a structure is from another search. Its own record lists doubts.", "r²SCAN+rVV10": 1.89, "PBEsol": 1.91, "rev-vdW-DF2": 1.74}, {"member": "Co", "note": "Its flat form's atoms differ in height by 1.0 Å, so that form isn't a level layer. A reacted structure lies 2.2 eV lower in r²SCAN+rVV10. Its own record lists doubts.", "r²SCAN+rVV10": 2.86, "PBEsol": 2.99, "rev-vdW-DF2": 2.86}, {"member": "Cu", "note": "Its flat form's atoms differ in height by 0.9 Å, so that form isn't a level layer. A reacted structure lies 0.9 eV lower in r²SCAN+rVV10. Its own record lists doubts.", "r²SCAN+rVV10": 2.19, "PBEsol": 2.19, "rev-vdW-DF2": 1.97}, {"member": "Fe", "note": "A reacted structure lies 2.4 eV lower in r²SCAN+rVV10. Its own record lists doubts.", "r²SCAN+rVV10": 3.0, "PBEsol": 3.12, "rev-vdW-DF2": 2.94}, {"member": "Ir", "note": "Its flat form's atoms differ in height by 1.0 Å, so that form isn't a level layer. A reacted structure lies 1.7 eV lower in r²SCAN+rVV10. In PBEsol a structure is from another search. Its own record lists doubts.", "r²SCAN+rVV10": 3.89, "PBEsol": 3.98, "rev-vdW-DF2": 3.87}, {"member": "Mg", "note": "Its flat form's atoms differ in height by 0.9 Å, so that form isn't a level layer. Its heaped form reaches 3.8 Å deeper than the flat one, into the surface or a hollow of it, and so isn't a mound on top. Its own record lists doubts.", "r²SCAN+rVV10": 1.4, "PBEsol": 1.35, "rev-vdW-DF2": 1.09}, {"member": "Mo", "note": "A reacted structure lies 2.5 eV lower in r²SCAN+rVV10. Its own record lists doubts.", "r²SCAN+rVV10": 4.04, "PBEsol": 4.16, "rev-vdW-DF2": 3.95}, {"member": "Nb", "note": "A reacted structure lies 3.2 eV lower in r²SCAN+rVV10. Its own record lists doubts.", "r²SCAN+rVV10": 3.66, "PBEsol": 3.68, "rev-vdW-DF2": 3.6}, {"member": "Ni", "note": "Its own record lists doubts.", "r²SCAN+rVV10": 2.5, "PBEsol": 2.56, "rev-vdW-DF2": 2.42}, {"member": "Pd", "note": "Its flat form's atoms differ in height by 1.2 Å, so that form isn't a level layer. A reacted structure lies 0.6 eV lower in r²SCAN+rVV10. Its own record lists doubts.", "r²SCAN+rVV10": 2.26, "PBEsol": 2.24, "rev-vdW-DF2": 2.15}, {"member": "Re", "note": "A reacted structure lies 3.2 eV lower in r²SCAN+rVV10. Its own record lists doubts.", "r²SCAN+rVV10": 5.02}, {"member": "Rh", "note": "Its flat form's atoms differ in height by 1.0 Å, so that form isn't a level layer. A reacted structure lies 1.9 eV lower in r²SCAN+rVV10. Its own record lists doubts.", "r²SCAN+rVV10": 3.17, "PBEsol": 3.39, "rev-vdW-DF2": 3.23}, {"member": "Ru", "note": "Its flat form's atoms differ in height by 1.2 Å, so that form isn't a level layer. Its own record lists doubts.", "r²SCAN+rVV10": 3.87, "PBEsol": 4.25, "rev-vdW-DF2": 4.02}, {"member": "Ta", "note": "Its flat form's atoms differ in height by 1.6 Å, so that form isn't a level layer. A reacted structure lies 4.6 eV lower in r²SCAN+rVV10. Its own record lists doubts.", "r²SCAN+rVV10": 4.35, "rev-vdW-DF2": 4.18}, {"member": "W", "note": "Its flat form's atoms differ in height by 1.4 Å, so that form isn't a level layer. A reacted structure lies 3.8 eV lower in r²SCAN+rVV10. Its own record lists doubts.", "r²SCAN+rVV10": 5.01, "rev-vdW-DF2": 4.7}, {"member": "Zn", "note": "Its flat form's atoms differ in height by 1.4 Å, so that form isn't a level layer. Its own record lists doubts.", "r²SCAN+rVV10": 1.36, "PBEsol": 1.33, "rev-vdW-DF2": 0.91}], "agreement": {"margin": 0.04, "all methods": {"on_each_member's_sign": {"agree": 17, "disagree": 0}, "on_each_pair's_order": {"agree": 131, "disagree": 1, "too_close_to_tell": 4}}, "rev-vdW-DF2 against r²SCAN+rVV10": {"on_each_member's_sign": {"agree": 17, "disagree": 0}, "on_each_pair's_order": {"agree": 133, "disagree": 1, "too_close_to_tell": 2}, "mean_difference": -0.131, "mean_absolute_difference_as_percent_of_the_mean_size": 5.4, "mean_absolute_difference_in_changes_between_members_as_percent_of_their_mean_size": 13.2}, "PBEsol against r²SCAN+rVV10": {"on_each_member's_sign": {"agree": 15, "disagree": 0}, "on_each_pair's_order": {"agree": 100, "disagree": 1, "too_close_to_tell": 4}, "mean_difference": 0.0793, "mean_absolute_difference_as_percent_of_the_mean_size": 3.5, "mean_absolute_difference_in_changes_between_members_as_percent_of_their_mean_size": 10.9}}}]}